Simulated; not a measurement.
{"reaction": "Mo((CH3)3CN)2(N(CH3)2)2 + CH3OH → Mo((CH3)3CNH)((CH3)3CN)(N(CH3)2)2(CH3O)", "what": "Addition in the gas: the H–CH3O bond of CH3OH adds across Mo=(CH3)3CN, with CH3O going to Mo.", "abbreviations": {"(CH3)3CN": "tert-butylimido, bound by N"}, "about": "One reaction of two uncharged molecules in the gas. The first is a precursor for atomic layer or chemical vapour deposition, a fragment of one or the product of its earlier exchanges, and the other a co-reactant, etchant, by-product or radical that it may meet. Such reactions run where doses overlap, and are only analogues of those on a surface. The reaction was listed by rule, so the same pair may react faster in another way, and its molecules may never have been made. Each is taken as a monomer, though some, such as BH3 and many of Al's, dimerise. Formulas show which atoms are joined, and no multiple bonds.", "method": {"program": "PySCF 2.15.1, in Gaussian basis sets with density fitting. Elements beyond Kr have scalar-relativistic core potentials, and lighter ones no relativity.", "search": "The learned potential OrbMol-v2 searched each molecule's shapes, conformers and spins. It sought the path from random guesses with the bonds half made, and by drawing the free molecules together, and followed each saddle down on both sides. Isomers of one complex are taken to interconvert freely.", "structures": "The lowest few forms of each molecule and the lowest path's saddles were relaxed in ωB97X-D3(BJ), in def2-TZVP with def2-SVP on C and H. So were that path's intermediates, and the reactants' complex and the deepest one where the potential binds them by over 34 kJ/mol, in one whole spin. That functional also gave the harmonic vibrations (by finite differences), the dipoles, the Mayer bond orders and the Hirshfeld charges, whose free atoms are spherical, spin-restricted Hartree–Fock ones.", "energies": "Single points on those structures in def2-TZVPD, with no counterpoise correction. ωB97M-V is the main method, and each molecule has the spin that is lowest in it. Open shells are unrestricted, and so is a singlet saddle, pair's complex or molecule with a partly filled d shell, where ωB97X-D3(BJ) finds that lower. Those states were tested for stability only in that functional, from which the others start. The d⁰ molecules of Cr, Ru and Os were tested too, unless a doubt says otherwise, but are taken as open shells only where all four functionals prefer that by 8 kJ/mol or more, since exact exchange favours it. Other singlet molecules are restricted and untested. r²SCAN has no exact exchange, and usually puts barriers too low. Spin–orbit coupling is left out, but for the levels of free O, OH and halogen atoms, which are from separate first-order PBE0 runs in our DFT code.", "thermal_terms": "Ideal gases at 1 bar, of rigid rotors with unscaled harmonic vibrations, each in one conformer. The entropy of modes under about 100 cm⁻¹ is damped by Grimme's formula. All the methods share these terms.", "rates": "Transition-state theory from the free reactants over each saddle, with Eckart's tunnelling. That is in series with their meeting, as hard spheres 5 Å across, and with the products' parting, by detailed balance with such a meeting (or for a single product, with its falling apart at kT/h). They're forward rates, in the limit of high pressure, with any complex in a steady state. An error of 10 kJ/mol changes one eightfold at 300 °C. The shared entropies' error can be tenfold too, and isn't in the spread."}, "known_errors": ["Against measurements on small molecules, ωB97M-V missed three of our five marks. Its reaction enthalpies are off by 7 kJ/mol on average (8%) in 27 cases with no transition metal, which passed, and by 20 (24%) in 14 with one, which missed. Its 16 rates of abstraction are off threefold on average, which passed. Its 12 other rates are off twentyfold, and their changes between like cases by 106%, which missed. The worst are its only two of transition metals: Ti(NMe2)4 with NH3 is ten million times too slow, for no known reason, and Fe(CO)4 with H2, which changes spin, 20,000 times too fast. Its 20 activation energies are off by 7 kJ/mol (42%), which missed. In that order CCSD(T), which lacks that Ti case, is off by 6%, 16%, elevenfold, eightfold and 21%. Four more cases have no calculated rate. Nearly all the rates are of silanes and germanes, and none is of Mo, W, Ru, Rh or Ir, nor of an exchange between centres, a silylation, an addition to an oxo or a transfer of O.", "In 47 random cases with a rate, most of them small, a separate search from other random starts gave one over ten times higher in 1 (2%), by 300,000 times, and over ten times lower in 2.", "DFT refines only the potential's lowest saddle for a stage, unless that fails. "], "molecules": {"Mo((CH3)3CN)2(N(CH3)2)2": {"spin": "singlet", "charges_e": ["Mo +0.76"], "dipole_D": 0.44, "symmetry_number": 2}, "CH3OH": {"spin": "singlet", "reacting_bonds": ["H–O 0.96 Å, order 0.98"], "dipole_D": 1.78, "symmetry_number": 1}, "Mo((CH3)3CNH)((CH3)3CN)(N(CH3)2)2(CH3O)": {"spin": "singlet", "reacting_bonds": ["Mo–O 2.02 Å, order 0.72", "H–N 1.01 Å, order 0.94"], "charges_e": ["Mo +0.82"], "dipole_D": 2.96, "symmetry_number": 1}}, "the_parted_bond_in_the_product": "H–O 2.24 Å, order 0.00", "reaction_enthalpy_at_298_K_kJ_mol": {"ωB97M-V": -25.7, "PW6B95-D3(BJ)": -26.9, "PBE0-D3(BJ)": -21.0, "r²SCAN-D4": -36.2, "range": "15.2 kJ/mol, 55% of their mean size", "signs": "agree"}, "of_which_zero_point_kJ_mol": 15.2, "reaction_entropy_at_298_K_J_mol_K": -213.9, "ωB97M-V_reaction_free_energy_at_1_bar_kJ_mol": {"100 °C": 53.3, "200 °C": 73.1, "300 °C": 92.5, "400 °C": 111.5}, "paths": [{"whole_spin": "singlet", "tries": 224, "path": "The lowest found. A lower one may exist.", "stages": [{"saddle_between": "the reactants' complex and the product, by descents on the potential, whose saddle is like this one", "imaginary_mode_cm-1": "1291i", "enthalpy_over_the_free_reactants_at_298_K_kJ_mol": {"ωB97M-V": 42.0, "PW6B95-D3(BJ)": 43.2, "PBE0-D3(BJ)": 40.0, "r²SCAN-D4": 28.8, "range": "14.4 kJ/mol, 37% of their mean size", "signs": "agree"}, "of_which_zero_point_kJ_mol": -2.4, "entropy_at_298_K_J_mol_K": -201.3, "parting": ["H–O 1.23 Å, order 0.46"], "forming": ["Mo–O 2.36 Å, order 0.44", "H–N 1.25 Å, order 0.43"], "other_bonds_between_the_two": ["Mo–H 2.18 Å, order 0.13"], "charge_on_the_first_reactants_atoms_e": 0.16, "structure_Å": "Mo 0.00 0.00 0.00; C -1.47 3.28 -0.05; H -1.62 4.36 -0.19; H -0.72 3.13 0.74; H -2.42 2.83 0.30; C -1.02 2.61 -1.35; C -2.08 2.80 -2.44; H -1.78 2.29 -3.37; H -3.04 2.38 -2.11; H -2.23 3.87 -2.66; C 0.32 3.20 -1.82; H 0.65 2.71 -2.75; H 0.23 4.28 -2.00; H 1.09 3.04 -1.05; N -0.87 1.18 -1.12; C 2.94 0.65 2.40; H 2.17 0.52 3.18; H 3.20 -0.34 2.01; H 3.84 1.09 2.86; C 2.42 1.55 1.27; C 2.07 2.94 1.81; H 2.96 3.41 2.26; H 1.70 3.60 1.01; H 1.29 2.87 2.59; C 3.47 1.66 0.15; H 3.11 2.28 -0.68; H 4.40 2.12 0.55; H 3.71 0.66 -0.24; N 1.24 0.93 0.71; C 1.08 -1.55 -2.36; H 0.29 -0.97 -2.86; H 2.05 -1.17 -2.72; H 0.99 -2.61 -2.67; N 0.97 -1.42 -0.92; C 2.03 -2.10 -0.21; H 2.06 -3.17 -0.49; H 3.03 -1.67 -0.42; H 1.86 -2.05 0.88; C -1.83 -1.68 1.71; H -1.72 -2.35 0.85; H -1.66 -2.27 2.63; H -2.87 -1.31 1.73; N -0.86 -0.59 1.66; C -0.82 0.12 2.92; H -0.11 0.96 2.87; H -0.51 -0.54 3.75; H -1.81 0.53 3.18; C -2.12 -1.96 -1.89; H -1.45 -2.81 -1.64; H -3.16 -2.34 -1.86; H -1.91 -1.68 -2.94; O -1.95 -0.90 -1.00; H -1.70 0.26 -1.35"}], "lowest_complexes_found": [{"what": "the reactants' complex", "enthalpy_over_the_free_reactants_at_298_K_kJ_mol": {"ωB97M-V": -28.8, "PW6B95-D3(BJ)": -25.4, "PBE0-D3(BJ)": -29.1, "r²SCAN-D4": -29.1, "range": "3.7 kJ/mol, 13% of their mean size", "signs": "agree"}, "entropy_at_298_K_J_mol_K": -162.1, "parting": ["H–O 0.98 Å, order 0.89"], "forming": ["Mo–O 3.70 Å, order 0.06", "H–N 2.94 Å, order 0.00"], "charge_on_the_first_reactants_atoms_e": 0.05}]}], "rates": {"°C": [100, 200, 300, 400], "log10_rate_constant_cm3_per_molecule_and_s": {"ωB97M-V": [-22.2, -20.9, -20.0, -19.3], "PW6B95-D3(BJ)": [-22.4, -21.1, -20.1, -19.4], "PBE0-D3(BJ)": [-21.9, -20.7, -19.8, -19.1], "r²SCAN-D4": [-20.4, -19.5, -18.8, -18.3], "range": [2.0, 1.6, 1.3, 1.1]}, "ωB97M-V_log10_chance_per_collision": [-12.8, -11.6, -10.7, -10.0], "ωB97M-V_limited_at_300_°C_by": "a saddle", "ωB97M-V_tunnelling_factor_at_the_highest_saddle": [3.3, 2.0, 1.6, 1.4]}, "doubts": ["A single product has to lose its energy in collisions, so at a reactor's low pressure the rate can be far lower, or the product may fall apart in another way."], "run_times": ["search over shapes, conformers and spins, with the learned potential OrbMol-v2, 2 runs (47 to 53 atoms): 395 to 1,029 s each on 16 vCPUs (AMD EPYC).", "ωB97X-D3(BJ) relaxations and vibrations, and single points in four functionals, in PySCF, 2 runs (47 to 53 atoms): 9,578 to 24,727 s each on 32 vCPUs (Intel Xeon).", "search over shapes, conformers and spins, with the learned potential OrbMol-v2 (6 atoms): 12 s on 4 vCPUs (AMD EPYC).", "ωB97X-D3(BJ) relaxations and vibrations, and single points in four functionals, in PySCF (6 atoms): 31 s on 4 vCPUs (AMD EPYC).", "search for a reaction's path, with the learned potential OrbMol-v2 (53 atoms): 3,021 s on 16 vCPUs (Intel Xeon).", "ωB97X-D3(BJ) saddle search and vibrations, and single points in four functionals, in PySCF (53 atoms): 19,429 s on 32 vCPUs (AMD EPYC).", "ωB97X-D3(BJ) relaxation of a complex, its vibrations, and single points in four functionals, in PySCF (53 atoms): 16,725 s on 32 vCPUs (AMD EPYC).", "search for a reaction's path, with the learned potential OrbMol-v2 (53 atoms): 3,720 s on 32 vCPUs (AMD EPYC)."]}